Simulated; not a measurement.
{"material": "P6/mmm TaB₂(10-12) on Cmce Ba₂PdF₆(100)", "family": "metals on semiconductors and insulators", "design": {"substrate": "Ba2PdF6", "film": "TaB2", "fit": 1}, "method": "One abrupt interface between two stoichiometric slabs in vacuum, at 0 K, with the film strained to the substrate. Indices are on the axes of each space group's standard setting. Each crystal was relaxed beforehand in r²SCAN+rVV10 in VASP. The learned potential PET-MAD ranked its faces and endings, and with D3 chose the arrangement, and but for magnetic metals and some other magnets set the film's thinning and inner displacements and each slab's far face, which DFT holds as they are. r²SCAN+rVV10 in our DFT code (PAW, 480 eV, dipole correction) relaxed up to 6 Å on each side of the interface, and the same atoms of each slab alone, for up to three pairs of endings. The values are those of the pair with the highest work of separation less the cost of its two cuts, which is the potential's less what the bare slabs gain in DFT. Band edges are those of the unstrained bulk crystals in HSE06, plus any spin–orbit shift from r²SCAN in VASP, lined up by the atoms' potentials in each slab's middle, and followed to the interface along any field there.", "check_against_measurements": {"summary": "The barriers were compared with published measurements on 249 pairs, whatever face was measured and with a pair's two barriers related by its measured gap, and were 0.45 eV off for electrons and 0.53 for holes (root mean square), with the largest misses on wide gaps. Their differences between two substrates under one metal beat predicting none, though for electrons only narrowly without the gaps of over 5 eV, but those between two metals on one substrate didn't: they were 0.44 eV off against 0.38, though 70% of those measured at 0.2 eV or more had the right sign. The works were compared with those of 62 pairs, mostly from liquid drops on ceramics or glass and then raised by 28% (the median by which the solid metals' calculated surface energies exceed their liquids' measured surface tensions), and were 0.76 J/m² too high on average, most of all on nitrides, SiC and diamond, and their differences were worse than predicting none (1.04 against 0.54 J/m²). The dipole is unchecked. Where two metals' barriers were calculated to differ by 0.65 eV or more, the measured difference was typically a third of that, so a ranking of metals is the calculation's, and may not hold in real contacts. The 25 electron barriers that were calculated at 0.6 eV or less, with 1.5 eV or more for holes, were 0.5 eV too low on average. About a fifth of the library was added after this comparison: most of its magnets, ordered alloys and semimetals, every crystal of over 24 atoms, and those with Pr, Nd or a noble gas. Eleven electron barriers with those metals, seven of them Cr's, were then 0.77 eV off, or 0.43 without Cr on BN, which was 2.2 eV too low. Three more were stopped unfinished.", "properties": {"electron barrier": {"bar": "missed, with an error in a change of substrate of 0.63 eV, against a bar of 0.40 and 1.31 for predicting no change", "least_change_taken_as_resolved": "0.65 eV"}, "hole barrier": {"bar": "missed, with an error in a change of substrate of 0.80 eV, against a bar of 0.40 and 1.71 for predicting no change", "least_change_taken_as_resolved": "0.8 eV"}}, "failed": {"a barrier's change between two metals on one substrate": "an error of 0.44 eV, against a bar of 0.40 and 0.38 for predicting no change", "work of separation": "an error in a change of 1.04 J/m², against a bar of 0.45 and 0.54 for predicting no change"}}, "known_limit": "Against measurements of liquid metals on crystals with a gap, this method's works of separation did worse than predicting no change. They are those of ideal, clean faces, and can be many times the measured ones, above all on diamond, SiC and nitrides. Our DFT code often warns that a k-mesh, which is shifted off Γ, lacks the crystal's symmetry. For 107 bulk crystals with that warning, the HSE06 gaps were within 0.1 eV of VASP's. Its effect on the slabs is untested.", "warnings": ["Nothing tests how far the two crystals would react in time, or whether this interface could be grown. Other faces, endings or oxygen contents can give very different values."], "caution": "Some of these results are doubtful; see the notes after them.", "substrate": {"formula": "Ba2PdF6", "space_group": "Cmce", "lattice_lengths_A": [17.05, 6.141, 6.14], "face": "(100)", "cells_in_the_ending": 1, "outer_planes_before_relaxing": "F₂, Ba₂ at 1.5 Å, F₄ at 2.9 Å (the cut goes through a plane of F₄, and leaves it partly filled, with F₂)", "on_the_relaxed_bare_face": "each element's outermost atom lies at a depth of 0.0 Å for F, 1.0 Å for Ba and 3.7 Å for Pd", "hse06_gap_eV": 4.02, "r2scan_rvv10_gap_without_spin_orbit_coupling_eV": 2.19, "spin_orbit_coupling_included": true, "bare_ionisation_energy_eV": 7.14, "bare_electron_affinity_eV": 3.12}, "film": {"formula": "TaB2", "space_group": "P6/mmm", "lattice_lengths_A": [3.082, 3.082, 3.31], "face": "(10-12)", "cells_in_the_ending": 1, "outer_planes_before_relaxing": "Ta, B at 0.5 Å, B at 0.9 Å, Ta at 1.4 Å", "on_the_relaxed_bare_face": "each element's outermost atom lies at a depth of 0.0 Å for Ta and 0.1 Å for B", "note": "The lattice lengths are the unstrained crystal's, and the bare levels the strained film's.", "bare_work_function_eV": 4.1}, "fit": "2 cells of TaB₂(10-12) on 1 of Ba₂PdF₆(100), with [1-210] along [001], in 37.7 Å² and 102 atoms; the film is strained by −0.4% and −2.2% in the plane and +0.6% along its normal", "values": {"electron_barrier_eV": 1.13, "hole_barrier_eV": 2.9, "work_of_separation_J_per_m2": 1.97, "shortest_distance_across_A": 1.96, "interface_dipole_eV": -0.14}, "standard_errors": {}, "definitions": {"electron_barrier_eV": "The substrate's conduction edge less the Fermi level.", "hole_barrier_eV": "The Fermi level less the substrate's valence edge.", "work_of_separation_J_per_m2": "The energy to part the interface into two relaxed slabs, with the film still strained.", "shortest_distance_across_A": "The shortest distance between an atom of the substrate and one of the film.", "interface_dipole_eV": "How far joining raises the film's levels against the substrate's, from where a common vacuum level puts them."}, "search": ["the learned potential PET-MAD, with D3's dispersion, relaxed 32 placings of 2 pairs of endings, and has a work of separation of 2.14 J/m² for this one", "Ba₂PdF₆ ends, before relaxing and in one cell of its face, in F₂, Ba₂ at 1.5 Å, F₄ at 2.9 Å (the cut goes through a plane of F₄, and leaves it partly filled, with F₂)", "TaB₂ ends, before relaxing and in one cell of its face, in Ta, B at 0.5 Å, B at 0.9 Å, Ta at 1.4 Å"], "other_endings": ["in the same DFT with TaB₂ ending in B, B at 0.5 Å, Ta at 0.9 Å, B at 1.4 Å, which ranks 0.43 J/m² behind: electron barrier 1.02 eV, hole barrier 3.00 eV, dipole +0.90 eV and work of separation 1.56 J/m², with a bare work function of 5.05 eV for TaB₂ and Ta–F nearest across (its joined cell's furthest atom, of F, moved 2.81 Å; less sure, for a field in a slab, a rearranged joined cell and a rearranged bare slab)"], "bonding": "shortest distance across 1.96 Å (Ta–F, the film's atom first); contacts within 1.17 times their covalent radii and 0.7 Å of both atoms' shortest: Ta–F 5.3 per nm² at 1.96–1.97 Å, Ta–Ba 2.7 per nm² at 4.00 Å", "structure": {"cell_A": [[6.14, 0.0, 0.0], [0.0, 6.141, 0.0], [0.0, 0.0, 50.4]], "symbols": "F F Ba Ba F F F F Pd Pd F F F F Ba Ba F F F F Ba Ba F F F F Pd Pd F F F F Ba Ba F F F F Ba Ba F F F F Pd Pd F F F F Ba Ba F F B B Ta B B Ta B B Ta B B Ta B B Ta B B Ta B B Ta B B Ta B B Ta B B Ta B B Ta B B Ta B B Ta B B Ta B B Ta B B Ta", "substrate_atoms": 54, "positions_from_the_learned_potential_A": [[4.66, 4.65, 6.63], [1.49, 1.49, 6.63], [3.07, 6.14, 7.85], [0.01, 3.07, 7.85], [4.07, 4.06, 9.26], [5.14, 1.0, 9.2], [2.09, 2.08, 9.25], [1.0, 5.14, 9.19], [3.07, 3.07, 10.64], [0.0, 0.0, 10.61], [2.08, 2.09, 12.02], [0.99, 5.16, 12.02], [4.06, 4.05, 12.02], [5.15, 0.98, 12.02], [3.07, 0.0, 13.35], [0.0, 3.07, 13.35], [4.6, 1.57, 14.88], [1.53, 1.5, 14.88], [1.53, 4.57, 14.88], [4.6, 4.64, 14.88], [3.07, 3.07, 16.41], [0.0, 0.0, 16.41], [4.06, 0.98, 17.74], [5.15, 4.05, 17.74], [2.08, 5.16, 17.74], [0.99, 2.09, 17.74], [3.07, 0.0, 19.14], [0.0, 3.07, 19.14], [2.08, 5.16, 20.55], [0.99, 2.09, 20.55], [4.06, 0.98, 20.55], [5.15, 4.05, 20.55], [3.07, 3.07, 21.88], [0.0, 0.0, 21.88], [4.6, 4.64, 23.4], [1.53, 4.57, 23.4], [1.53, 1.5, 23.4], [4.6, 1.57, 23.4], [3.07, 0.0, 24.93], [0.0, 3.07, 24.93], [3.93, 3.98, 26.19], [5.1, 0.99, 26.49], [1.96, 1.94, 26.49], [0.99, 5.11, 26.4], [3.13, 2.99, 27.71], [0.05, 6.14, 27.84], [2.5, 1.89, 29.27], [1.24, 5.34, 29.26], [4.09, 4.24, 28.93], [5.22, 0.8, 29.44], [3.25, 5.93, 30.76], [0.21, 3.03, 29.14], [1.76, 3.58, 31.33], [4.9, 3.58, 31.34], [4.86, 5.07, 43.77], [3.32, 4.29, 43.52], [3.32, 0.38, 42.92], [3.32, 2.77, 42.7], [1.78, 2.04, 42.23], [4.85, 4.33, 41.56], [4.85, 0.56, 41.13], [3.32, 5.93, 40.67], [3.32, 2.12, 40.23], [3.32, 4.44, 39.73], [1.78, 3.7, 39.27], [4.85, 6.04, 38.81], [4.85, 2.23, 38.33], [3.32, 1.5, 37.86], [3.32, 3.84, 37.39], [3.32, 0.03, 36.92], [1.78, 5.43, 36.46], [4.85, 1.62, 35.97], [4.85, 3.93, 35.53], [3.32, 3.17, 35.07], [3.32, 5.52, 34.61], [3.32, 1.65, 33.89], [1.78, 0.95, 33.66], [1.79, 3.29, 33.29], [1.79, 5.07, 43.77], [0.25, 4.29, 43.52], [0.25, 0.38, 42.92], [0.25, 2.77, 42.7], [4.85, 2.04, 42.23], [1.78, 4.33, 41.56], [1.78, 0.56, 41.13], [0.25, 5.93, 40.67], [0.25, 2.12, 40.23], [0.25, 4.44, 39.73], [4.85, 3.7, 39.27], [1.78, 6.04, 38.81], [1.78, 2.23, 38.33], [0.25, 1.5, 37.86], [0.25, 3.84, 37.38], [0.25, 0.03, 36.92], [4.85, 5.43, 36.46], [1.79, 1.61, 35.97], [1.79, 3.93, 35.53], [0.25, 3.17, 35.06], [0.25, 5.52, 34.63], [0.25, 1.65, 33.9], [4.85, 0.95, 33.66], [4.85, 3.29, 33.29]], "relaxed_positions_A": [[4.66, 4.65, 6.63], [1.49, 1.49, 6.63], [3.07, 6.14, 7.85], [0.01, 3.07, 7.85], [4.07, 4.06, 9.26], [5.14, 1.0, 9.2], [2.09, 2.08, 9.25], [1.0, 5.14, 9.19], [3.07, 3.07, 10.64], [0.0, 0.0, 10.61], [2.08, 2.09, 12.02], [0.99, 5.16, 12.02], [4.06, 4.05, 12.02], [5.15, 0.98, 12.02], [3.07, 0.0, 13.35], [0.0, 3.07, 13.35], [4.6, 1.57, 14.88], [1.53, 1.5, 14.88], [1.53, 4.57, 14.88], [4.6, 4.64, 14.88], [3.07, 3.07, 16.41], [0.0, 0.0, 16.41], [4.06, 0.98, 17.74], [5.15, 4.05, 17.74], [2.08, 5.16, 17.74], [0.99, 2.09, 17.74], [3.07, 0.0, 19.14], [0.0, 3.07, 19.14], [2.08, 5.16, 20.55], [0.99, 2.09, 20.55], [4.06, 0.98, 20.55], [5.15, 4.05, 20.55], [3.07, 3.07, 21.88], [0.0, 0.0, 21.88], [4.6, 4.64, 23.4], [1.53, 4.57, 23.4], [1.53, 1.5, 23.4], [4.6, 1.57, 23.4], [3.07, 0.0, 24.93], [0.0, 3.07, 24.93], [3.89, 3.93, 26.07], [5.06, 1.08, 26.42], [1.91, 1.9, 26.48], [0.98, 5.07, 26.32], [3.14, 2.98, 27.67], [0.05, 6.19, 27.82], [2.53, 1.9, 29.28], [1.3, 5.35, 29.25], [4.12, 4.29, 28.85], [5.27, 0.86, 29.56], [3.27, 5.95, 30.67], [0.23, 3.07, 29.13], [1.78, 3.59, 31.35], [4.88, 3.6, 31.35], [4.86, 5.11, 43.79], [3.33, 4.33, 43.54], [3.32, 0.42, 42.95], [3.32, 2.81, 42.72], [1.79, 2.09, 42.25], [4.86, 4.38, 41.59], [4.86, 0.6, 41.15], [3.32, 5.98, 40.69], [3.32, 2.17, 40.25], [3.32, 4.48, 39.75], [1.79, 3.74, 39.29], [4.86, 6.08, 38.83], [4.86, 2.26, 38.36], [3.32, 1.52, 37.88], [3.32, 3.85, 37.41], [3.32, 0.03, 36.93], [1.79, 5.43, 36.46], [4.86, 1.62, 36.02], [4.86, 3.93, 35.52], [3.32, 3.17, 35.06], [3.32, 5.52, 34.64], [3.32, 1.63, 33.89], [1.79, 0.92, 33.69], [1.78, 3.24, 33.28], [1.79, 5.11, 43.79], [0.26, 4.33, 43.54], [0.25, 0.42, 42.95], [0.25, 2.81, 42.72], [4.86, 2.09, 42.25], [1.79, 4.38, 41.59], [1.79, 0.6, 41.15], [0.25, 5.98, 40.69], [0.25, 2.17, 40.25], [0.25, 4.48, 39.75], [4.86, 3.74, 39.29], [1.79, 6.08, 38.83], [1.79, 2.26, 38.36], [0.25, 1.52, 37.88], [0.25, 3.85, 37.41], [0.25, 0.03, 36.92], [4.86, 5.43, 36.46], [1.79, 1.62, 36.02], [1.79, 3.93, 35.52], [0.25, 3.17, 35.07], [0.25, 5.52, 34.64], [0.25, 1.61, 33.86], [4.86, 0.92, 33.69], [4.86, 3.24, 33.28]], "largest_force_eV_per_A": 0.046}, "notes_on_the_results": {"warnings": ["Ba₂PdF₆'s bare levels, and so the dipole, are those of its partly filled plane, and may be far from a real surface's. So may the line-up, where the crystals hardly bond.", "The joined cell has rearranged, moving an atom of F in Ba₂PdF₆ by 2.2 Å, and another search could end elsewhere.", "Alone, the slab of Ba₂PdF₆ has rearranged, moving an atom of F by 2.6 Å. Its bare levels are that slab's, and the work is measured against it."]}, "run_times": ["structure search with the learned potential PET-MAD and D3 (102 atoms): 249 s on 16 vCPUs (AMD EPYC).", "r²SCAN+rVV10 potentials and edges of a bulk crystal in our DFT code (18 atoms): 8 s on 16 vCPUs (AMD EPYC).", "HSE06 band edges of a bulk crystal in our DFT code (18 atoms): 13 s on 16 vCPUs (AMD EPYC).", "r²SCAN+rVV10 relaxation of a slab in our DFT code, 5 runs (48 to 102 atoms): 92 to 807 s each on 16 vCPUs (Intel Xeon).", "r²SCAN+rVV10 single point of a slab in our DFT code, 5 runs (48 to 102 atoms): 32 to 340 s each on 16 vCPUs (AMD EPYC, Intel Xeon)."]}